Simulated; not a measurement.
{"material": "I4/mmm Pt₂Si(112) on R3m MoS₂(0001)", "family": "metals on semiconductors and insulators", "design": {"substrate": "MoS2 R3m", "film": "Pt2Si", "fit": 1}, "method": "One abrupt interface between two stoichiometric slabs in vacuum, at 0 K, with the film strained to the substrate. Indices are on the axes of each space group's standard setting. Each crystal was relaxed beforehand in r²SCAN+rVV10 in VASP. The learned potential PET-MAD ranked its faces and endings, and with D3 chose the arrangement, and but for magnetic metals and some other magnets set the film's thinning and inner displacements and each slab's far face, which DFT holds as they are. r²SCAN+rVV10 in our DFT code (PAW, 480 eV, dipole correction) relaxed up to 6 Å on each side of the interface, and the same atoms of each slab alone, for up to three pairs of endings. The values are those of the pair with the highest work of separation less the cost of its two cuts, which is the potential's less what the bare slabs gain in DFT. Band edges are those of the unstrained bulk crystals in HSE06, plus any spin–orbit shift from r²SCAN in VASP, lined up by the atoms' potentials in each slab's middle, and followed to the interface along any field there.", "check_against_measurements": {"summary": "The barriers were compared with published measurements on 249 pairs, whatever face was measured and with a pair's two barriers related by its measured gap, and were 0.45 eV off for electrons and 0.53 for holes (root mean square), with the largest misses on wide gaps. Their differences between two substrates under one metal beat predicting none, though for electrons only narrowly without the gaps of over 5 eV, but those between two metals on one substrate didn't: they were 0.44 eV off against 0.38, though 70% of those measured at 0.2 eV or more had the right sign. The works were compared with those of 62 pairs, mostly from liquid drops on ceramics or glass and then raised by 28% (the median by which the solid metals' calculated surface energies exceed their liquids' measured surface tensions), and were 0.76 J/m² too high on average, most of all on nitrides, SiC and diamond, and their differences were worse than predicting none (1.04 against 0.54 J/m²). The dipole is unchecked. Where two metals' barriers were calculated to differ by 0.65 eV or more, the measured difference was typically a third of that, so a ranking of metals is the calculation's, and may not hold in real contacts. The 25 electron barriers that were calculated at 0.6 eV or less, with 1.5 eV or more for holes, were 0.5 eV too low on average. About a fifth of the library was added after this comparison: most of its magnets, ordered alloys and semimetals, every crystal of over 24 atoms, and those with Pr, Nd or a noble gas. Eleven electron barriers with those metals, seven of them Cr's, were then 0.77 eV off, or 0.43 without Cr on BN, which was 2.2 eV too low. Three more were stopped unfinished.", "properties": {"electron barrier": {"bar": "missed, with an error in a change of substrate of 0.63 eV, against a bar of 0.40 and 1.31 for predicting no change", "least_change_taken_as_resolved": "0.65 eV"}, "hole barrier": {"bar": "missed, with an error in a change of substrate of 0.80 eV, against a bar of 0.40 and 1.71 for predicting no change", "least_change_taken_as_resolved": "0.8 eV"}}, "failed": {"a barrier's change between two metals on one substrate": "an error of 0.44 eV, against a bar of 0.40 and 0.38 for predicting no change", "work of separation": "an error in a change of 1.04 J/m², against a bar of 0.45 and 0.54 for predicting no change"}}, "known_limit": "Against measurements of liquid metals on crystals with a gap, this method's works of separation did worse than predicting no change. They are those of ideal, clean faces, and can be many times the measured ones, above all on diamond, SiC and nitrides. Our DFT code often warns that a k-mesh, which is shifted off Γ, lacks the crystal's symmetry. For 107 bulk crystals with that warning, the HSE06 gaps were within 0.1 eV of VASP's. Its effect on the slabs is untested.", "warnings": ["Nothing tests how far the two crystals would react in time, or whether this interface could be grown. Other faces, endings or oxygen contents can give very different values."], "substrate": {"formula": "MoS2", "space_group": "R3m", "lattice_lengths_A": [3.178, 3.178, 18.608], "face": "(0001)", "cells_in_the_ending": 1, "outer_planes_before_relaxing": "S, Mo at 1.6 Å", "on_the_relaxed_bare_face": "each element's outermost atom lies at a depth of 0.0 Å for S and 1.6 Å for Mo", "hse06_gap_eV": 1.41, "r2scan_rvv10_gap_without_spin_orbit_coupling_eV": 1.02, "spin_orbit_coupling_included": true, "bare_ionisation_energy_eV": 5.74, "bare_electron_affinity_eV": 4.33}, "film": {"formula": "Pt2Si", "space_group": "I4/mmm", "lattice_lengths_A": [3.938, 3.938, 5.954], "face": "(112)", "cells_in_the_ending": 1, "outer_planes_before_relaxing": "Pt₂Si, Pt₂Si at 2.0 Å", "on_the_relaxed_bare_face": "each element's outermost atom lies at a depth of 0.0 Å for Si and 0.1 Å for Pt", "note": "The lattice lengths are the unstrained crystal's, and the bare levels the strained film's.", "bare_work_function_eV": 5.35}, "fit": "3 cells of Pt₂Si(112) on 8 of MoS₂(0001), with [1-10] along [10-10], in 70.0 Å² and 150 atoms; the film is strained by +3.9% and −1.2% in the plane and −1.4% along its normal", "values": {"electron_barrier_eV": 0.6, "hole_barrier_eV": 0.81, "work_of_separation_J_per_m2": 0.65, "shortest_distance_across_A": 2.44, "interface_dipole_eV": 0.42}, "standard_errors": {}, "definitions": {"electron_barrier_eV": "The substrate's conduction edge less the Fermi level.", "hole_barrier_eV": "The Fermi level less the substrate's valence edge.", "work_of_separation_J_per_m2": "The energy to part the interface into two relaxed slabs, with the film still strained.", "shortest_distance_across_A": "The shortest distance between an atom of the substrate and one of the film.", "interface_dipole_eV": "How far joining raises the film's levels against the substrate's, from where a common vacuum level puts them."}, "search": ["the learned potential PET-MAD, with D3's dispersion, relaxed 32 placings, and has a work of separation of 0.93 J/m² for this one", "MoS₂ ends, before relaxing and in one cell of its face, in S, Mo at 1.6 Å", "Pt₂Si ends, before relaxing and in one cell of its face, in Pt₂Si, Pt₂Si at 2.0 Å"], "other_endings": [], "bonding": "shortest distance across 2.44 Å (Pt–S, the film's atom first); contacts within 1.17 times their covalent radii and 0.7 Å of both atoms' shortest: Pt–S 5.7 per nm² at 2.44–2.53 Å", "structure": {"cell_A": [[0.0, 5.504, 0.0], [-12.71, 0.0, 0.0], [0.0, 0.0, 48.0]], "symbols": "S Mo S S Mo S S Mo S S Mo S S Mo S S Mo S S Mo S S Mo S S Mo S S Mo S S Mo S S Mo S S Mo S S Mo S S Mo S S Mo S S Mo S S Mo S S Mo S S Mo S S Mo S S Mo S S Mo S S Mo S S Mo S S Mo S S Mo S S Mo S S Mo S S Mo S S Mo S S Mo S Pt Pt Si Pt Pt Si Pt Pt Si Pt Pt Si Pt Pt Si Pt Pt Si Pt Pt Si Pt Pt Si Pt Pt Si Pt Pt Si Pt Pt Si Pt Pt Si Pt Pt Si Pt Pt Si Pt Pt Si Pt Pt Si Pt Pt Si Pt Pt Si", "substrate_atoms": 96, "positions_from_the_learned_potential_A": [[-7.95, 0.93, 6.97], [-7.95, 2.76, 8.53], [-7.95, 0.93, 10.08], [-9.53, 0.0, 13.11], [-9.53, 1.83, 14.67], [-9.53, 0.0, 16.22], [-9.53, 1.83, 19.32], [-7.94, 0.92, 20.87], [-9.53, 1.83, 22.43], [-7.94, 0.89, 25.43], [-7.94, 2.72, 26.98], [-7.89, 0.9, 28.56], [-9.53, 3.68, 6.97], [-9.54, 0.01, 8.53], [-9.53, 3.68, 10.08], [-11.12, 2.75, 13.11], [-11.12, 4.59, 14.67], [-11.12, 2.75, 16.22], [-11.12, 4.59, 19.32], [-9.53, 3.67, 20.87], [-11.12, 4.59, 22.43], [-9.52, 3.66, 25.43], [-9.52, 5.48, 27.02], [-9.52, 3.62, 28.54], [-4.77, 0.93, 6.97], [-4.77, 2.76, 8.53], [-4.77, 0.93, 10.08], [-6.36, 0.0, 13.11], [-6.36, 1.83, 14.67], [-6.36, 0.0, 16.22], [-6.36, 1.83, 19.32], [-4.77, 0.92, 20.87], [-6.36, 1.83, 22.43], [-4.76, 0.92, 25.41], [-4.76, 2.73, 27.0], [-4.73, 0.89, 28.53], [-6.36, 3.68, 6.97], [-6.36, 0.01, 8.53], [-6.36, 3.68, 10.08], [-7.94, 2.75, 13.11], [-7.94, 4.59, 14.67], [-7.94, 2.75, 16.22], [-7.94, 4.59, 19.32], [-6.36, 3.67, 20.87], [-7.94, 4.59, 22.43], [-6.35, 3.65, 25.43], [-6.34, 5.5, 26.98], [-6.39, 3.68, 28.53], [-1.59, 0.93, 6.97], [-1.59, 2.76, 8.53], [-1.59, 0.93, 10.08], [-3.18, 0.0, 13.11], [-3.18, 1.83, 14.67], [-3.18, 0.0, 16.22], [-3.18, 1.83, 19.32], [-1.59, 0.92, 20.87], [-3.18, 1.83, 22.43], [-1.57, 0.91, 25.41], [-1.57, 2.74, 26.99], [-1.59, 0.9, 28.52], [-3.18, 3.68, 6.97], [-3.18, 0.01, 8.53], [-3.18, 3.68, 10.08], [-4.77, 2.75, 13.11], [-4.77, 4.59, 14.67], [-4.77, 2.75, 16.22], [-4.77, 4.59, 19.32], [-3.18, 3.67, 20.87], [-4.77, 4.59, 22.43], [-3.17, 3.65, 25.43], [-3.17, 5.49, 26.96], [-3.16, 3.68, 28.54], [-11.12, 0.93, 6.97], [-11.12, 2.76, 8.53], [-11.12, 0.93, 10.08], [-0.0, 0.0, 13.11], [-0.0, 1.83, 14.67], [-12.71, 0.0, 16.22], [-0.0, 1.83, 19.32], [-11.12, 0.92, 20.87], [-12.71, 1.83, 22.43], [-11.1, 0.89, 25.44], [-11.11, 2.73, 26.99], [-11.14, 0.9, 28.55], [-0.0, 3.68, 6.97], [-0.0, 0.01, 8.53], [-0.0, 3.68, 10.08], [-1.59, 2.75, 13.11], [-1.59, 4.59, 14.67], [-1.59, 2.75, 16.22], [-1.59, 4.59, 19.32], [-0.0, 3.67, 20.87], [-1.59, 4.59, 22.43], [-12.7, 3.65, 25.42], [-12.7, 5.49, 26.98], [-12.66, 3.67, 28.55], [-9.97, 3.74, 40.91], [-9.97, 0.91, 40.91], [-12.09, 5.08, 41.03], [-12.04, 0.96, 39.0], [-12.04, 3.68, 39.0], [-9.92, 2.32, 39.04], [-9.83, 3.71, 37.03], [-9.83, 0.93, 37.03], [-11.95, 5.07, 37.03], [-11.81, 0.97, 35.05], [-11.83, 3.71, 35.03], [-9.71, 2.33, 35.04], [-9.59, 3.75, 33.06], [-9.55, 0.96, 33.06], [-11.7, 5.14, 32.98], [-11.38, 0.99, 30.96], [-11.57, 3.71, 31.09], [-9.33, 2.42, 31.13], [-1.5, 3.74, 40.91], [-1.5, 0.91, 40.91], [-3.61, 5.08, 41.03], [-3.57, 0.96, 39.0], [-3.57, 3.68, 39.0], [-1.44, 2.32, 39.04], [-1.36, 3.71, 37.03], [-1.36, 0.93, 37.03], [-3.48, 5.07, 37.03], [-3.37, 0.94, 35.02], [-3.34, 3.67, 35.05], [-1.23, 2.32, 35.05], [-1.12, 3.71, 33.09], [-1.08, 0.91, 33.11], [-3.25, 5.03, 32.98], [-3.01, 0.97, 31.12], [-2.94, 3.69, 30.96], [-0.86, 2.28, 31.19], [-5.74, 3.74, 40.91], [-5.73, 0.91, 40.91], [-7.85, 5.08, 41.03], [-7.81, 0.96, 39.0], [-7.81, 3.68, 39.0], [-5.68, 2.32, 39.04], [-5.6, 3.71, 37.03], [-5.6, 0.93, 37.03], [-7.71, 5.07, 37.03], [-7.59, 0.95, 35.03], [-7.6, 3.69, 35.02], [-5.48, 2.3, 35.06], [-5.34, 3.72, 33.14], [-5.4, 0.92, 33.07], [-7.5, 5.05, 32.9], [-7.31, 1.03, 30.96], [-6.94, 3.78, 30.9], [-5.03, 2.32, 31.21]], "relaxed_positions_A": [[-7.95, 0.93, 6.97], [-7.95, 2.76, 8.53], [-7.95, 0.93, 10.08], [-9.53, 0.0, 13.11], [-9.53, 1.83, 14.67], [-9.53, 0.0, 16.22], [-9.53, 1.83, 19.32], [-7.94, 0.92, 20.87], [-9.53, 1.83, 22.43], [-7.95, 0.89, 25.45], [-7.95, 2.72, 27.0], [-7.9, 0.89, 28.59], [-9.53, 3.68, 6.97], [-9.54, 0.01, 8.53], [-9.53, 3.68, 10.08], [-11.12, 2.75, 13.11], [-11.12, 4.59, 14.67], [-11.12, 2.75, 16.22], [-11.12, 4.59, 19.32], [-9.53, 3.67, 20.87], [-11.12, 4.59, 22.43], [-9.53, 3.65, 25.45], [-9.53, 5.49, 27.02], [-9.54, 3.62, 28.55], [-4.77, 0.93, 6.97], [-4.77, 2.76, 8.53], [-4.77, 0.93, 10.08], [-6.36, 0.0, 13.11], [-6.36, 1.83, 14.67], [-6.36, 0.0, 16.22], [-6.36, 1.83, 19.32], [-4.77, 0.92, 20.87], [-6.36, 1.83, 22.43], [-4.77, 0.92, 25.44], [-4.77, 2.74, 27.02], [-4.76, 0.89, 28.54], [-6.36, 3.68, 6.97], [-6.36, 0.01, 8.53], [-6.36, 3.68, 10.08], [-7.94, 2.75, 13.11], [-7.94, 4.59, 14.67], [-7.94, 2.75, 16.22], [-7.94, 4.59, 19.32], [-6.36, 3.67, 20.87], [-7.94, 4.59, 22.43], [-6.36, 3.64, 25.46], [-6.35, 5.49, 26.99], [-6.41, 3.68, 28.57], [-1.59, 0.93, 6.97], [-1.59, 2.76, 8.53], [-1.59, 0.93, 10.08], [-3.18, 0.0, 13.11], [-3.18, 1.83, 14.67], [-3.18, 0.0, 16.22], [-3.18, 1.83, 19.32], [-1.59, 0.92, 20.87], [-3.18, 1.83, 22.43], [-1.59, 0.92, 25.43], [-1.58, 2.74, 27.01], [-1.6, 0.9, 28.54], [-3.18, 3.68, 6.97], [-3.18, 0.01, 8.53], [-3.18, 3.68, 10.08], [-4.77, 2.75, 13.11], [-4.77, 4.59, 14.67], [-4.77, 2.75, 16.22], [-4.77, 4.59, 19.32], [-3.18, 3.67, 20.87], [-4.77, 4.59, 22.43], [-3.18, 3.65, 25.46], [-3.18, 5.5, 26.98], [-3.17, 3.69, 28.58], [-11.12, 0.93, 6.97], [-11.12, 2.76, 8.53], [-11.12, 0.93, 10.08], [0.0, 0.0, 13.11], [0.0, 1.83, 14.67], [-12.71, 0.0, 16.22], [0.0, 1.83, 19.32], [-11.12, 0.92, 20.87], [-12.71, 1.83, 22.43], [-11.11, 0.89, 25.45], [-11.12, 2.73, 27.0], [-11.15, 0.89, 28.58], [-0.0, 3.68, 6.97], [-0.0, 0.01, 8.53], [-0.0, 3.68, 10.08], [-1.59, 2.75, 13.11], [-1.59, 4.59, 14.67], [-1.59, 2.75, 16.22], [-1.59, 4.59, 19.32], [0.0, 3.67, 20.87], [-1.59, 4.59, 22.43], [-12.71, 3.65, 25.44], [-12.71, 5.49, 26.98], [-12.68, 3.68, 28.55], [-9.93, 3.75, 40.94], [-9.93, 0.92, 40.94], [-12.04, 5.09, 41.06], [-12.0, 0.97, 39.03], [-12.0, 3.69, 39.03], [-9.88, 2.33, 39.07], [-9.79, 3.72, 37.06], [-9.79, 0.94, 37.06], [-11.91, 5.08, 37.06], [-11.79, 0.99, 35.09], [-11.81, 3.72, 35.07], [-9.68, 2.34, 35.07], [-9.56, 3.78, 33.12], [-9.53, 0.98, 33.08], [-11.67, 5.15, 33.05], [-11.4, 1.0, 31.0], [-11.57, 3.72, 31.17], [-9.33, 2.47, 31.17], [-1.46, 3.75, 40.94], [-1.46, 0.92, 40.94], [-3.57, 5.09, 41.06], [-3.53, 0.97, 39.03], [-3.53, 3.69, 39.03], [-1.4, 2.33, 39.07], [-1.32, 3.72, 37.06], [-1.32, 0.94, 37.06], [-3.44, 5.08, 37.06], [-3.34, 0.95, 35.06], [-3.33, 3.67, 35.09], [-1.22, 2.33, 35.08], [-1.1, 3.72, 33.12], [-1.05, 0.92, 33.14], [-3.22, 5.04, 33.05], [-3.02, 0.99, 31.19], [-2.99, 3.7, 31.02], [-0.87, 2.29, 31.22], [-5.7, 3.75, 40.94], [-5.69, 0.92, 40.94], [-7.81, 5.09, 41.06], [-7.77, 0.97, 39.03], [-7.77, 3.69, 39.03], [-5.64, 2.33, 39.07], [-5.56, 3.72, 37.06], [-5.56, 0.94, 37.06], [-7.67, 5.08, 37.06], [-7.57, 0.96, 35.06], [-7.57, 3.7, 35.06], [-5.46, 2.31, 35.08], [-5.29, 3.71, 33.14], [-5.36, 0.9, 33.11], [-7.47, 5.06, 32.99], [-7.3, 1.02, 31.05], [-7.07, 3.75, 31.0], [-5.09, 2.3, 31.22]], "largest_force_eV_per_A": 0.057}, "run_times": ["structure search with the learned potential PET-MAD and D3 (150 atoms): 157 s on 16 vCPUs (AMD EPYC).", "r²SCAN+rVV10 potentials and edges of a bulk crystal in our DFT code (3 atoms): 9 s on 16 vCPUs (AMD EPYC).", "HSE06 band edges of a bulk crystal in our DFT code (3 atoms): 17 s on 16 vCPUs (AMD EPYC).", "r²SCAN+rVV10 relaxation of a slab in our DFT code, 3 runs (54 to 150 atoms): 102 to 476 s each on 16 vCPUs (Intel Xeon).", "r²SCAN+rVV10 single point of a slab in our DFT code (150 atoms): 245 s on 60 vCPUs (Intel Xeon).", "r²SCAN+rVV10 single point of a slab in our DFT code, 2 runs (54 to 96 atoms): 72 to 101 s each on 16 vCPUs (AMD EPYC, Intel Xeon)."]}